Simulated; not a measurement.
{"formula": "Fr2(HF2)F2", "space_group": "P4/mmm", "property": "altermagnetism and spin splitting", "method": {"name": "r²SCAN", "program": "dft", "known_error": "Its classing of a given order agreed with a second analysis for all 137 antiferromagnets in our tests, so it is as sure as the calculated order and structure."}, "notes": ["The values leave out spin–orbit coupling.", "The remaining notes are on the crystal's structure and ground state.", "Nearly all the compounds of Fr from which the hull is built are copies of like elements' compounds, so a missing competing phase is likelier than usual.", "Where the moments lie on non-metals, the gap in r²SCAN can be far narrower than a hybrid functional's.", "With spin–orbit coupling a gap in r²SCAN is usually too narrow, so it needn't be nearer the real one than the gap without.", "r²SCAN can choose the wrong magnetic order, or give one to a crystal that really has none."], "values": {"is_altermagnet": false, "largest_spin_moment_within_a_sphere_μB": 0.48}, "structure": {"cell": {"a": 4.367, "c": 8.246}, "sites": [["Fr", "1a", 0, 0, 0], ["Fr", "1d", 0.5, 0.5, 0.5], ["H", "1b", 0, 0, 0.5], ["F", "2g", 0, 0, 0.3634], ["F", "2h", 0.5, 0.5, 0.1199]], "relaxed_in": "r²SCAN", "starting_structure": "a guess, made by putting other elements into another crystal's structure, with its cell estimated from like compounds, by learned potentials and a fit to DFT's volumes"}, "ground_state": {"method": "r²SCAN", "program": "dft", "energy_above_hull_meV_per_atom": 18, "magnetic_order": "antiferromagnetic"}, "notes_on_the_results": {"notes": ["In the calculated order, spins are parallel out to 1.98 Å, and opposed in half of the F2–F2 pairs at 4.37 Å and in half at 4.79 Å. An element's sites are numbered as they come in the structure. The real crystal's pattern can be another.", "It isn't an altermagnet, since a translation takes one spin's atoms to the other's, which makes the two spins' bands the same at every k-point. None of the orders that were searched is one.", "The remaining notes are on the crystal's structure and ground state.", "The crystal's relaxation began in space group P2/m with 7 atoms in the primitive cell, and ended within 0.03 Å of the higher symmetry of space group P4/mmm."]}}